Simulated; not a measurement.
{"material": "Fm-3m TiC(100) on Cmc2₁ K₂S₃(110)", "family": "metals on semiconductors and insulators", "design": {"substrate": "K2S3", "film": "TiC", "fit": 1}, "method": "One abrupt interface between two stoichiometric slabs in vacuum, at 0 K, with the film strained to the substrate. Indices are on the axes of each space group's standard setting. Each crystal was relaxed beforehand in r²SCAN+rVV10 in VASP. The learned potential PET-MAD ranked its faces and endings, and with D3 chose the arrangement, and but for magnetic metals and some other magnets set the film's thinning and inner displacements and each slab's far face, which DFT holds as they are. r²SCAN+rVV10 in our DFT code (PAW, 480 eV, dipole correction) relaxed up to 6 Å on each side of the interface, and the same atoms of each slab alone, for up to three pairs of endings. The values are those of the pair with the highest work of separation less the cost of its two cuts, which is the potential's less what the bare slabs gain in DFT. Band edges are those of the unstrained bulk crystals in HSE06, plus any spin–orbit shift from r²SCAN in VASP, lined up by the atoms' potentials in each slab's middle, and followed to the interface along any field there.", "check_against_measurements": {"summary": "The barriers were compared with published measurements on 249 pairs, whatever face was measured and with a pair's two barriers related by its measured gap, and were 0.45 eV off for electrons and 0.53 for holes (root mean square), with the largest misses on wide gaps. Their differences between two substrates under one metal beat predicting none, though for electrons only narrowly without the gaps of over 5 eV, but those between two metals on one substrate didn't: they were 0.44 eV off against 0.38, though 70% of those measured at 0.2 eV or more had the right sign. The works were compared with those of 62 pairs, mostly from liquid drops on ceramics or glass and then raised by 28% (the median by which the solid metals' calculated surface energies exceed their liquids' measured surface tensions), and were 0.76 J/m² too high on average, most of all on nitrides, SiC and diamond, and their differences were worse than predicting none (1.04 against 0.54 J/m²). The dipole is unchecked. Where two metals' barriers were calculated to differ by 0.65 eV or more, the measured difference was typically a third of that, so a ranking of metals is the calculation's, and may not hold in real contacts. The 25 electron barriers that were calculated at 0.6 eV or less, with 1.5 eV or more for holes, were 0.5 eV too low on average. About a fifth of the library was added after this comparison: most of its magnets, ordered alloys and semimetals, every crystal of over 24 atoms, and those with Pr, Nd or a noble gas. Eleven electron barriers with those metals, seven of them Cr's, were then 0.77 eV off, or 0.43 without Cr on BN, which was 2.2 eV too low. Three more were stopped unfinished.", "properties": {"electron barrier": {"bar": "missed, with an error in a change of substrate of 0.63 eV, against a bar of 0.40 and 1.31 for predicting no change", "least_change_taken_as_resolved": "0.65 eV"}, "hole barrier": {"bar": "missed, with an error in a change of substrate of 0.80 eV, against a bar of 0.40 and 1.71 for predicting no change", "least_change_taken_as_resolved": "0.8 eV"}}, "failed": {"a barrier's change between two metals on one substrate": "an error of 0.44 eV, against a bar of 0.40 and 0.38 for predicting no change", "work of separation": "an error in a change of 1.04 J/m², against a bar of 0.45 and 0.54 for predicting no change"}}, "warnings": ["Nothing tests how far the two crystals would react in time, or whether this interface could be grown. Other faces, endings or oxygen contents can give very different values."], "caution": "Some of these results are doubtful; see the notes after them.", "substrate": {"formula": "K2S3", "space_group": "Cmc2_1", "lattice_lengths_A": [7.272, 9.871, 7.346], "face": "(110)", "cells_in_the_ending": 1, "outer_planes_before_relaxing": "KS, S at 1.3 Å, KS at 2.0 Å, KS at 3.0 Å", "on_the_relaxed_bare_face": "each element's outermost atom lies at a depth of 0.0 Å for S and 0.1 Å for K", "hse06_gap_eV": 2.37, "r2scan_rvv10_gap_without_spin_orbit_coupling_eV": 1.57, "spin_orbit_coupling_included": false, "bare_ionisation_energy_eV": 4.4, "bare_electron_affinity_eV": 2.03}, "film": {"formula": "TiC", "space_group": "Fm-3m", "lattice_lengths_A": [4.326, 4.326, 4.326], "face": "(100)", "cells_in_the_ending": 1, "outer_planes_before_relaxing": "TiC, TiC at 2.2 Å", "on_the_relaxed_bare_face": "each element's outermost atom lies at a depth of 0.0 Å for C and 0.1 Å for Ti", "note": "The lattice lengths are the unstrained crystal's, and the bare levels the strained film's.", "bare_work_function_eV": 4.55}, "fit": "10 cells of TiC(100) on 2 of K₂S₃(110), with [011] along [1-10], in 90.1 Å² and 200 atoms; the film is strained by +0.2% and −3.9% in the plane and +1.0% along its normal", "values": {"electron_barrier_eV": 1.43, "hole_barrier_eV": 0.94, "work_of_separation_J_per_m2": 0.43, "shortest_distance_across_A": 2.6, "interface_dipole_eV": 1.09}, "standard_errors": {}, "definitions": {"electron_barrier_eV": "The substrate's conduction edge less the Fermi level.", "hole_barrier_eV": "The Fermi level less the substrate's valence edge.", "work_of_separation_J_per_m2": "The energy to part the interface into two relaxed slabs, with the film still strained.", "shortest_distance_across_A": "The shortest distance between an atom of the substrate and one of the film.", "interface_dipole_eV": "How far joining raises the film's levels against the substrate's, from where a common vacuum level puts them."}, "search": ["the learned potential PET-MAD, with D3's dispersion, relaxed 32 placings, and has a work of separation of 0.46 J/m² for this one", "K₂S₃ ends, before relaxing and in one cell of its face, in KS, S at 1.3 Å, KS at 2.0 Å, KS at 3.0 Å", "TiC ends, before relaxing and in one cell of its face, in TiC, TiC at 2.2 Å"], "other_endings": [], "bonding": "shortest distance across 2.60 Å (Ti–S, the film's atom first); contacts within 1.17 times their covalent radii and 0.7 Å of both atoms' shortest: Ti–S 3.3 per nm² at 2.60–2.92 Å, Ti–K 5.6 per nm² at 2.99–4.22 Å, C–K 1.1 per nm² at 3.19 Å", "structure": {"cell_A": [[6.13, 0.0, 0.0], [0.0, 14.693, 0.0], [0.0, 0.0, 50.4]], "symbols": "K S S K S S K S S K K S S K S S K S S K K S S K S S K S S K K S S K S S K S S K K S S K S S K S S K K S S K S S K S S K K S S K S S K S S K K S S K S S K S S K Ti C Ti C Ti C Ti C Ti C Ti C Ti C Ti C Ti C Ti C Ti C Ti C Ti C Ti C Ti C Ti C Ti C Ti C Ti C Ti C Ti C Ti C Ti C Ti C Ti C Ti C Ti C Ti C Ti C Ti C Ti C Ti C Ti C Ti C Ti C Ti C Ti C Ti C Ti C Ti C Ti C Ti C Ti C Ti C Ti C Ti C Ti C Ti C Ti C Ti C Ti C Ti C Ti C Ti C Ti C Ti C Ti C Ti C Ti C Ti C", "substrate_atoms": 80, "positions_from_the_learned_potential_A": [[5.37, 0.17, 7.44], [2.32, 0.84, 7.34], [1.28, 2.2, 8.51], [2.0, 5.57, 9.19], [5.08, 4.87, 9.32], [0.63, 1.19, 10.23], [3.71, 2.01, 10.35], [4.52, 6.03, 10.97], [3.16, 4.86, 12.05], [0.1, 3.68, 12.28], [1.27, 0.01, 13.14], [4.37, 1.19, 13.36], [3.02, 2.36, 14.43], [3.82, 5.72, 15.02], [0.78, 4.86, 15.23], [2.39, 1.19, 16.03], [5.48, 2.04, 16.25], [0.16, 6.04, 16.84], [4.94, 4.86, 17.91], [1.91, 3.68, 18.12], [3.09, 0.01, 19.0], [0.05, 1.19, 19.21], [4.83, 2.36, 20.28], [5.64, 5.72, 20.87], [2.6, 4.86, 21.09], [4.21, 1.19, 21.89], [1.17, 2.04, 22.1], [1.98, 6.04, 22.69], [0.63, 4.86, 23.77], [3.72, 3.68, 23.98], [4.9, 0.06, 24.8], [1.88, 1.25, 25.13], [0.47, 2.37, 26.19], [1.24, 5.73, 26.77], [4.22, 4.76, 26.98], [5.92, 1.11, 27.71], [2.87, 1.83, 28.18], [3.87, 5.98, 28.62], [2.35, 5.18, 29.88], [5.76, 3.69, 29.4], [5.37, 7.52, 7.44], [2.32, 8.18, 7.34], [1.28, 9.54, 8.51], [2.0, 12.92, 9.19], [5.08, 12.21, 9.32], [0.63, 8.54, 10.23], [3.71, 9.36, 10.35], [4.52, 13.37, 10.97], [3.16, 12.2, 12.05], [0.1, 11.03, 12.28], [1.27, 7.36, 13.14], [4.37, 8.53, 13.36], [3.02, 9.71, 14.43], [3.82, 13.06, 15.02], [0.78, 12.21, 15.23], [2.39, 8.53, 16.03], [5.48, 9.39, 16.25], [0.16, 13.38, 16.84], [4.94, 12.21, 17.91], [1.91, 11.03, 18.12], [3.09, 7.36, 19.0], [0.05, 8.53, 19.21], [4.83, 9.71, 20.28], [5.64, 13.06, 20.87], [2.6, 12.21, 21.09], [4.21, 8.53, 21.89], [1.17, 9.39, 22.1], [1.98, 13.38, 22.69], [0.63, 12.21, 23.77], [3.72, 11.03, 23.98], [4.85, 7.33, 24.79], [1.87, 8.54, 25.07], [0.45, 9.71, 26.07], [1.26, 13.08, 26.71], [4.3, 12.32, 26.79], [5.84, 8.47, 27.58], [2.78, 9.05, 28.13], [3.75, 13.31, 28.52], [2.5, 11.98, 29.53], [5.66, 11.07, 29.27], [4.22, 4.99, 42.95], [2.69, 6.46, 43.06], [2.69, 6.46, 40.84], [4.22, 4.99, 40.86], [4.22, 4.99, 38.68], [2.69, 6.46, 38.69], [2.69, 6.46, 36.51], [4.22, 4.99, 36.51], [4.21, 5.0, 34.34], [2.69, 6.46, 34.31], [2.69, 6.46, 32.14], [4.27, 4.98, 32.2], [4.22, 2.05, 42.95], [2.69, 3.52, 43.06], [2.69, 3.52, 40.84], [4.22, 2.05, 40.86], [4.22, 2.05, 38.68], [2.69, 3.52, 38.69], [2.69, 3.52, 36.51], [4.22, 2.05, 36.5], [4.22, 2.05, 34.35], [2.69, 3.52, 34.31], [2.7, 3.53, 32.18], [4.22, 2.06, 32.08], [4.22, 13.8, 42.95], [2.69, 0.58, 43.06], [2.69, 0.58, 40.84], [4.22, 13.8, 40.86], [4.22, 13.81, 38.68], [2.69, 0.58, 38.69], [2.69, 0.58, 36.51], [4.22, 13.8, 36.49], [4.21, 13.8, 34.33], [2.69, 0.58, 34.32], [2.69, 0.59, 32.24], [4.22, 13.81, 32.12], [4.22, 10.87, 42.95], [2.69, 12.33, 43.06], [2.69, 12.34, 40.84], [4.22, 10.86, 40.86], [4.22, 10.87, 38.68], [2.69, 12.33, 38.69], [2.69, 12.34, 36.5], [4.22, 10.86, 36.5], [4.21, 10.88, 34.33], [2.69, 12.33, 34.31], [2.69, 12.34, 32.07], [4.25, 10.86, 32.15], [4.22, 7.93, 42.95], [2.69, 9.4, 43.06], [2.69, 9.4, 40.84], [4.22, 7.93, 40.86], [4.22, 7.93, 38.68], [2.69, 9.39, 38.69], [2.69, 9.4, 36.51], [4.22, 7.93, 36.5], [4.21, 7.92, 34.34], [2.69, 9.4, 34.32], [2.69, 9.4, 32.25], [4.21, 7.92, 32.1], [1.16, 4.99, 42.95], [5.76, 6.46, 43.06], [5.76, 6.46, 40.84], [1.16, 4.99, 40.86], [1.16, 4.99, 38.68], [5.76, 6.46, 38.69], [5.76, 6.46, 36.51], [1.16, 4.99, 36.5], [1.17, 5.0, 34.35], [5.76, 6.46, 34.33], [5.75, 6.45, 32.25], [1.11, 4.98, 32.17], [1.16, 2.05, 42.95], [5.76, 3.52, 43.06], [5.76, 3.52, 40.84], [1.16, 2.05, 40.86], [1.16, 2.05, 38.68], [5.76, 3.52, 38.69], [5.76, 3.52, 36.51], [1.16, 2.05, 36.5], [1.17, 2.05, 34.35], [5.76, 3.51, 34.37], [5.76, 3.52, 32.34], [1.16, 2.06, 32.09], [1.16, 13.8, 42.95], [5.76, 0.58, 43.06], [5.76, 0.58, 40.84], [1.16, 13.8, 40.86], [1.16, 13.81, 38.68], [5.76, 0.58, 38.69], [5.76, 0.58, 36.5], [1.16, 13.8, 36.5], [1.17, 13.8, 34.33], [5.75, 0.58, 34.32], [5.76, 0.59, 32.24], [1.15, 13.82, 32.15], [1.16, 10.87, 42.95], [5.76, 12.33, 43.06], [5.76, 12.34, 40.84], [1.16, 10.86, 40.86], [1.16, 10.87, 38.68], [5.76, 12.33, 38.69], [5.76, 12.34, 36.51], [1.16, 10.87, 36.5], [1.17, 10.88, 34.34], [5.76, 12.34, 34.33], [5.76, 12.35, 32.28], [1.14, 10.86, 32.1], [1.16, 7.93, 42.95], [5.76, 9.4, 43.06], [5.76, 9.4, 40.84], [1.16, 7.93, 40.86], [1.16, 7.93, 38.68], [5.76, 9.39, 38.69], [5.76, 9.4, 36.51], [1.16, 7.93, 36.5], [1.16, 7.92, 34.35], [5.76, 9.39, 34.34], [5.76, 9.39, 32.28], [1.16, 7.93, 32.13]], "relaxed_positions_A": [[5.37, 0.17, 7.44], [2.32, 0.84, 7.34], [1.28, 2.2, 8.51], [2.0, 5.57, 9.19], [5.08, 4.87, 9.32], [0.63, 1.19, 10.23], [3.71, 2.01, 10.35], [4.52, 6.03, 10.97], [3.16, 4.86, 12.05], [0.1, 3.68, 12.28], [1.27, 0.01, 13.14], [4.37, 1.19, 13.36], [3.02, 2.36, 14.43], [3.82, 5.72, 15.02], [0.78, 4.86, 15.23], [2.39, 1.19, 16.03], [5.48, 2.04, 16.25], [0.16, 6.04, 16.84], [4.94, 4.86, 17.91], [1.91, 3.68, 18.12], [3.09, 0.01, 19.0], [0.05, 1.19, 19.21], [4.83, 2.36, 20.28], [5.64, 5.72, 20.87], [2.6, 4.86, 21.09], [4.21, 1.19, 21.89], [1.17, 2.04, 22.1], [1.98, 6.04, 22.69], [0.63, 4.86, 23.77], [3.72, 3.68, 23.98], [4.89, 0.06, 24.81], [1.89, 1.24, 25.14], [0.47, 2.37, 26.19], [1.22, 5.74, 26.74], [4.2, 4.75, 26.92], [5.92, 1.1, 27.72], [2.86, 1.84, 28.21], [3.85, 6.02, 28.54], [2.35, 5.22, 29.83], [5.74, 3.73, 29.36], [5.37, 7.52, 7.44], [2.32, 8.18, 7.34], [1.28, 9.54, 8.51], [2.0, 12.92, 9.19], [5.08, 12.21, 9.32], [0.63, 8.54, 10.23], [3.71, 9.36, 10.35], [4.52, 13.37, 10.97], [3.16, 12.2, 12.05], [0.1, 11.03, 12.28], [1.27, 7.36, 13.14], [4.37, 8.53, 13.36], [3.02, 9.71, 14.43], [3.82, 13.06, 15.02], [0.78, 12.21, 15.23], [2.39, 8.53, 16.03], [5.48, 9.39, 16.25], [0.16, 13.38, 16.84], [4.94, 12.21, 17.91], [1.91, 11.03, 18.12], [3.09, 7.36, 19.0], [0.05, 8.53, 19.21], [4.83, 9.71, 20.28], [5.64, 13.06, 20.87], [2.6, 12.21, 21.09], [4.21, 8.53, 21.89], [1.17, 9.39, 22.1], [1.98, 13.38, 22.69], [0.63, 12.21, 23.77], [3.72, 11.03, 23.98], [4.84, 7.33, 24.79], [1.87, 8.53, 25.07], [0.45, 9.7, 26.07], [1.24, 13.09, 26.71], [4.28, 12.29, 26.76], [5.86, 8.45, 27.6], [2.79, 9.07, 28.11], [3.76, 13.31, 28.5], [2.49, 11.99, 29.53], [5.63, 11.05, 29.26], [4.23, 4.99, 42.97], [2.7, 6.46, 43.08], [2.7, 6.46, 40.86], [4.23, 4.99, 40.88], [4.23, 4.99, 38.7], [2.7, 6.46, 38.71], [2.7, 6.46, 36.53], [4.23, 4.99, 36.52], [4.22, 5.0, 34.36], [2.7, 6.46, 34.32], [2.7, 6.45, 32.13], [4.28, 4.98, 32.19], [4.23, 2.05, 42.97], [2.7, 3.52, 43.08], [2.7, 3.52, 40.86], [4.23, 2.05, 40.88], [4.23, 2.05, 38.7], [2.7, 3.52, 38.71], [2.7, 3.52, 36.53], [4.23, 2.05, 36.52], [4.23, 2.05, 34.38], [2.7, 3.52, 34.33], [2.71, 3.53, 32.18], [4.23, 2.06, 32.08], [4.23, 13.81, 42.97], [2.7, 0.58, 43.08], [2.7, 0.58, 40.86], [4.23, 13.8, 40.88], [4.23, 13.81, 38.7], [2.7, 0.58, 38.71], [2.7, 0.58, 36.54], [4.23, 13.81, 36.51], [4.22, 13.8, 34.36], [2.7, 0.58, 34.32], [2.7, 0.59, 32.24], [4.24, 13.81, 32.11], [4.23, 10.87, 42.97], [2.7, 12.34, 43.08], [2.7, 12.34, 40.86], [4.23, 10.87, 40.88], [4.23, 10.87, 38.7], [2.7, 12.33, 38.71], [2.7, 12.34, 36.53], [4.23, 10.87, 36.52], [4.22, 10.87, 34.36], [2.7, 12.34, 34.33], [2.7, 12.34, 32.1], [4.26, 10.86, 32.14], [4.23, 7.93, 42.97], [2.7, 9.4, 43.08], [2.7, 9.4, 40.86], [4.23, 7.93, 40.88], [4.23, 7.93, 38.7], [2.7, 9.4, 38.71], [2.7, 9.4, 36.53], [4.23, 7.93, 36.51], [4.23, 7.92, 34.37], [2.7, 9.4, 34.32], [2.7, 9.39, 32.24], [4.23, 7.93, 32.09], [1.17, 4.99, 42.97], [5.77, 6.46, 43.08], [5.77, 6.46, 40.86], [1.17, 4.99, 40.88], [1.17, 4.99, 38.7], [5.77, 6.46, 38.71], [5.77, 6.46, 36.53], [1.17, 4.99, 36.52], [1.19, 5.0, 34.37], [5.77, 6.47, 34.34], [5.76, 6.45, 32.25], [1.13, 4.97, 32.17], [1.17, 2.05, 42.97], [5.77, 3.52, 43.08], [5.77, 3.52, 40.86], [1.17, 2.05, 40.88], [1.17, 2.05, 38.7], [5.77, 3.52, 38.71], [5.77, 3.52, 36.53], [1.17, 2.05, 36.52], [1.17, 2.05, 34.38], [5.77, 3.51, 34.37], [5.77, 3.52, 32.34], [1.17, 2.06, 32.1], [1.17, 13.81, 42.97], [5.77, 0.58, 43.08], [5.77, 0.58, 40.86], [1.17, 13.8, 40.88], [1.17, 13.81, 38.7], [5.77, 0.58, 38.71], [5.77, 0.58, 36.53], [1.17, 13.81, 36.52], [1.18, 13.8, 34.36], [5.76, 0.59, 34.33], [5.77, 0.58, 32.23], [1.16, 13.82, 32.14], [1.17, 10.87, 42.97], [5.77, 12.34, 43.08], [5.77, 12.34, 40.86], [1.17, 10.87, 40.88], [1.17, 10.87, 38.7], [5.77, 12.33, 38.71], [5.77, 12.34, 36.53], [1.17, 10.87, 36.51], [1.18, 10.87, 34.37], [5.77, 12.34, 34.34], [5.77, 12.34, 32.28], [1.15, 10.86, 32.1], [1.17, 7.93, 42.97], [5.77, 9.4, 43.08], [5.77, 9.4, 40.86], [1.17, 7.93, 40.88], [1.17, 7.93, 38.7], [5.77, 9.4, 38.71], [5.77, 9.4, 36.53], [1.17, 7.93, 36.52], [1.17, 7.92, 34.36], [5.77, 9.39, 34.34], [5.77, 9.39, 32.27], [1.18, 7.93, 32.12]], "largest_force_eV_per_A": 0.016}, "notes_on_the_results": {"known_limit": "Against measurements of liquid metals on crystals with a gap, this method's works of separation did worse than predicting no change. They are those of ideal, clean faces, and can be many times the measured ones, above all on diamond, SiC and nitrides. "}, "run_times": ["structure search with the learned potential PET-MAD and D3 (200 atoms): 281 s on 16 vCPUs (AMD EPYC).", "r²SCAN+rVV10 potentials and edges of a bulk crystal in our DFT code (10 atoms): 6 s on 16 vCPUs (AMD EPYC).", "HSE06 band edges of a bulk crystal in our DFT code (10 atoms): 12 s on 16 vCPUs (AMD EPYC).", "r²SCAN+rVV10 relaxation of a slab in our DFT code, 3 runs (80 to 200 atoms): 124 to 927 s each on 16 vCPUs (Intel Xeon).", "r²SCAN+rVV10 single point of a slab in our DFT code, 3 runs (80 to 200 atoms): 61 to 455 s each on 16 vCPUs (AMD EPYC, Intel Xeon)."]}